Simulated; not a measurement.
{"material": "P2₁/m MoTe₂(001) on P-3m1 HfS₂(0001)", "family": "metals on semiconductors and insulators", "design": {"substrate": "HfS2", "film": "MoTe2 P2_1/m", "fit": 1}, "method": "One abrupt interface between two stoichiometric slabs in vacuum, at 0 K, with the film strained to the substrate. Indices are on the axes of each space group's standard setting. Each crystal was relaxed beforehand in r²SCAN+rVV10 in VASP. The learned potential PET-MAD ranked its faces and endings, and with D3 chose the arrangement, and but for magnetic metals and some other magnets set the film's thinning and inner displacements and each slab's far face, which DFT holds as they are. r²SCAN+rVV10 in our DFT code (PAW, 480 eV, dipole correction) relaxed up to 6 Å on each side of the interface, and the same atoms of each slab alone, for up to three pairs of endings. The values are those of the pair with the highest work of separation less the cost of its two cuts, which is the potential's less what the bare slabs gain in DFT. Band edges are those of the unstrained bulk crystals in HSE06, plus any spin–orbit shift from r²SCAN in VASP, lined up by the atoms' potentials in each slab's middle, and followed to the interface along any field there.", "check_against_measurements": {"summary": "The barriers were compared with published measurements on 249 pairs, whatever face was measured and with a pair's two barriers related by its measured gap, and were 0.45 eV off for electrons and 0.53 for holes (root mean square), with the largest misses on wide gaps. Their differences between two substrates under one metal beat predicting none, though for electrons only narrowly without the gaps of over 5 eV, but those between two metals on one substrate didn't: they were 0.44 eV off against 0.38, though 70% of those measured at 0.2 eV or more had the right sign. The works were compared with those of 62 pairs, mostly from liquid drops on ceramics or glass and then raised by 28% (the median by which the solid metals' calculated surface energies exceed their liquids' measured surface tensions), and were 0.76 J/m² too high on average, most of all on nitrides, SiC and diamond, and their differences were worse than predicting none (1.04 against 0.54 J/m²). The dipole is unchecked. Where two metals' barriers were calculated to differ by 0.65 eV or more, the measured difference was typically a third of that, so a ranking of metals is the calculation's, and may not hold in real contacts. The 25 electron barriers that were calculated at 0.6 eV or less, with 1.5 eV or more for holes, were 0.5 eV too low on average. About a fifth of the library was added after this comparison: most of its magnets, ordered alloys and semimetals, every crystal of over 24 atoms, and those with Pr, Nd or a noble gas. Eleven electron barriers with those metals, seven of them Cr's, were then 0.77 eV off, or 0.43 without Cr on BN, which was 2.2 eV too low. Three more were stopped unfinished.", "properties": {"electron barrier": {"bar": "missed, with an error in a change of substrate of 0.63 eV, against a bar of 0.40 and 1.31 for predicting no change", "least_change_taken_as_resolved": "0.65 eV"}, "hole barrier": {"bar": "missed, with an error in a change of substrate of 0.80 eV, against a bar of 0.40 and 1.71 for predicting no change", "least_change_taken_as_resolved": "0.8 eV"}}, "failed": {"a barrier's change between two metals on one substrate": "an error of 0.44 eV, against a bar of 0.40 and 0.38 for predicting no change", "work of separation": "an error in a change of 1.04 J/m², against a bar of 0.45 and 0.54 for predicting no change"}}, "known_limit": "Against measurements of liquid metals on crystals with a gap, this method's works of separation did worse than predicting no change. They are those of ideal, clean faces, and can be many times the measured ones, above all on diamond, SiC and nitrides.", "warnings": ["Nothing tests how far the two crystals would react in time, or whether this interface could be grown. Other faces, endings or oxygen contents can give very different values."], "caution": "Some of these results are doubtful; see the notes after them.", "substrate": {"formula": "HfS2", "space_group": "P-3m1", "lattice_lengths_A": [3.63, 3.63, 5.885], "face": "(0001)", "cells_in_the_ending": 1, "outer_planes_before_relaxing": "S, Hf at 1.4 Å, S at 2.9 Å", "on_the_relaxed_bare_face": "each element's outermost atom lies at a depth of 0.0 Å for S and 1.4 Å for Hf", "hse06_gap_eV": 1.85, "r2scan_rvv10_gap_without_spin_orbit_coupling_eV": 1.33, "spin_orbit_coupling_included": true, "bare_ionisation_energy_eV": 6.81, "bare_electron_affinity_eV": 4.96}, "film": {"formula": "MoTe2", "space_group": "P2_1/m", "lattice_lengths_A": [6.331, 3.497, 14.167], "face": "(001)", "cells_in_the_ending": 1, "outer_planes_before_relaxing": "Te, Te at 0.6 Å, Mo₂ at 2.1 Å", "on_the_relaxed_bare_face": "each element's outermost atom lies at a depth of 0.0 Å for Te and 1.9 Å for Mo", "note": "The lattice lengths are the unstrained crystal's, and the bare levels the strained film's.", "bare_work_function_eV": 4.74}, "fit": "1 cell of MoTe₂(001) on 2 of HfS₂(0001), with [010] along [11-20], in 22.8 Å² and 36 atoms; the film is strained by +3.8% and −0.7% in the plane and −2.3% along its normal", "values": {"electron_barrier_eV": 0.27, "hole_barrier_eV": 1.58, "work_of_separation_J_per_m2": 0.32, "shortest_distance_across_A": 3.66, "interface_dipole_eV": -0.49}, "standard_errors": {"electron_barrier_eV": 0.2, "hole_barrier_eV": 0.2, "interface_dipole_eV": 0.2}, "definitions": {"electron_barrier_eV": "The substrate's conduction edge less the Fermi level.", "hole_barrier_eV": "The Fermi level less the substrate's valence edge.", "work_of_separation_J_per_m2": "The energy to part the interface into two relaxed slabs, with the film still strained.", "shortest_distance_across_A": "The shortest distance between an atom of the substrate and one of the film.", "interface_dipole_eV": "How far joining raises the film's levels against the substrate's, from where a common vacuum level puts them.", "standard_errors": "Rough allowances for tied endings, a field in a slab, charge in r²SCAN's bands or a semimetal's gap on the k-mesh. They aren't statistical, and leave out the method's own error."}, "search": ["the learned potential PET-MAD, with D3's dispersion, relaxed 32 placings of 2 pairs of endings, and has a work of separation of 0.41 J/m² for this one", "HfS₂ ends, before relaxing and in one cell of its face, in S, Hf at 1.4 Å, S at 2.9 Å", "MoTe₂ ends, before relaxing and in one cell of its face, in Te, Te at 0.6 Å, Mo₂ at 2.1 Å"], "other_endings": ["in the same DFT with MoTe₂ ending in another arrangement of the same planes, which ranks 0.00 J/m² behind: electron barrier 0.27 eV, hole barrier 1.58 eV, dipole −0.49 eV and work of separation 0.32 J/m², with a bare work function of 4.74 eV for MoTe₂ and Te–S nearest across (its joined cell's furthest atom, of Te, moved 0.58 Å; less sure, for charge in r²SCAN's own bands)", "another pair of endings ties with the first, in this ranking or in the potential's alone, so its values could have come first"], "bonding": "shortest distance across 3.66 Å (Te–S, the film's atom first); contacts within 1.17 times their covalent radii and 0.7 Å of both atoms' shortest: none", "structure": {"cell_A": [[3.63, 0.0, 0.0], [0.0, 6.287, 0.0], [0.0, 0.0, 48.0]], "symbols": "S Hf S S Hf S S Hf S S Hf S S Hf S S Hf S S Hf S S Hf S Te Te Mo Mo Te Te Te Te Mo Mo Te Te", "substrate_atoms": 24, "positions_from_the_learned_potential_A": [[1.81, 1.04, 6.88], [3.62, 6.27, 8.31], [3.63, 2.09, 9.75], [1.81, 1.05, 12.76], [0.0, 0.0, 14.19], [-0.0, 2.1, 15.63], [1.81, 1.05, 18.64], [0.0, 0.0, 20.08], [-0.0, 2.1, 21.51], [1.81, 1.06, 24.5], [3.63, 0.0, 25.92], [3.63, 2.09, 27.38], [3.63, 4.18, 6.88], [1.81, 3.13, 8.31], [1.81, 5.23, 9.75], [3.63, 4.19, 12.76], [1.81, 3.14, 14.19], [1.81, 5.24, 15.63], [3.63, 4.19, 18.64], [1.81, 3.14, 20.08], [1.81, 5.24, 21.51], [3.63, 4.19, 24.51], [1.81, 3.14, 25.94], [1.81, 5.25, 27.37], [0.01, 1.39, 41.12], [1.82, 4.56, 40.54], [1.82, 0.77, 39.2], [0.0, 3.03, 38.99], [0.01, 5.51, 37.69], [1.82, 2.4, 37.07], [1.82, 5.24, 34.36], [0.0, 2.05, 33.72], [0.0, 5.86, 32.43], [1.81, 3.59, 32.23], [1.81, 1.1, 30.88], [3.63, 4.21, 30.31]], "relaxed_positions_A": [[1.81, 1.04, 6.88], [3.62, 6.27, 8.31], [3.63, 2.09, 9.75], [1.81, 1.05, 12.76], [0.0, 0.0, 14.19], [0.0, 2.1, 15.63], [1.81, 1.05, 18.64], [0.0, 0.0, 20.08], [0.0, 2.1, 21.51], [1.81, 1.04, 24.47], [3.63, -0.01, 25.9], [3.63, 2.08, 27.36], [3.63, 4.18, 6.88], [1.81, 3.13, 8.31], [1.81, 5.23, 9.75], [3.63, 4.19, 12.76], [1.81, 3.14, 14.19], [1.81, 5.24, 15.63], [3.63, 4.19, 18.64], [1.81, 3.14, 20.08], [1.81, 5.24, 21.51], [3.63, 4.18, 24.48], [1.81, 3.14, 25.92], [1.81, 5.24, 27.35], [0.01, 1.33, 41.25], [1.82, 4.5, 40.66], [1.82, 0.7, 39.32], [0.0, 2.97, 39.11], [0.0, 5.45, 37.82], [1.82, 2.34, 37.19], [1.82, 5.27, 34.41], [0.0, 2.08, 33.78], [0.0, 5.88, 32.49], [1.82, 3.62, 32.27], [1.82, 1.12, 30.93], [3.63, 4.23, 30.36]], "largest_force_eV_per_A": 0.037}, "notes_on_the_results": {"warnings": ["The Fermi level has reached r²SCAN's own conduction band, whose carriers hold it back, so the barriers are less sure. The edges are read just behind the relaxed atoms.", "MoTe₂ has few states at its Fermi level, which its faces, strain or doping can therefore move, and it's calculated without spin–orbit coupling."]}, "run_times": ["structure search with the learned potential PET-MAD and D3 (36 atoms): 111 s on 16 vCPUs (AMD EPYC).", "r²SCAN+rVV10 potentials and edges of a bulk crystal in our DFT code (3 atoms): 5 s on 16 vCPUs (AMD EPYC).", "HSE06 band edges of a bulk crystal in our DFT code (3 atoms): 8 s on 16 vCPUs (AMD EPYC).", "r²SCAN+rVV10 relaxation of a slab in our DFT code, 5 runs (12 to 36 atoms): 22 to 348 s each on 16 vCPUs (AMD EPYC, Intel Xeon).", "r²SCAN+rVV10 single point of a slab in our DFT code, 5 runs (12 to 36 atoms): 64 to 382 s each on 16 vCPUs (Intel Xeon)."]}